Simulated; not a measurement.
{"subject": "The ideal tensile strength of the Σ5 (210)[001] symmetric tilt boundary of Cu (fcc), with Zn in place of Cu", "series": ["Tensile strength of the Σ5 (210)[001] symmetric tilt boundary of Cu (fcc) with guests, at 7.0 atoms per nm²", "Tensile strength of grain boundaries of Cu (fcc) with Zn"], "method": "Plane-wave PAW DFT in VASP 6.6.1 (our patched build, which its runs name), at 0 K, without vibrations or spin–orbit coupling. A periodic bicrystal is stretched along its boundaries' normal, with its width held at the bulk's and no shear strain, and its atoms are relaxed at each step. The strength is the highest normal stress on that path. r²SCAN, PBEsol and RPBE each have a path of their own, on their own lattice and with their own random shaking. The cell is too small for a crack or a dislocation to start locally, so this is an ideal strength, far above a real one. The cell has 30 sites, is 3.6 Å across at its narrowest, and has two equivalent boundaries about 12 Å apart. Their starting form was proposed by a search on potentials, relaxed by DFT in our DFT code, and scaled to VASP's lattice. Strains count from that clean cell's height. Each boundary has one Zn atom for every 0.14 nm², started at the site that was lowest for it in a wider cell, though another may be lower at this coverage. Whether so much would gather there isn't tested. A large guest's path starts compressed, and that of a small one on a site may start stretched. The clean boundary is pulled in the same cell, which may be wider than its smallest repeat, and so weaker. The steps are of 3% strain, until the stress has fallen by a fifth, or for three steps after its highest. A bicrystal goes on past such a fall while it has slid more than it has opened, and for up to six steps after its highest while its stress is rising again. Two more, of 1.5% and 0.75%, then start from the highest point so far, and from any earlier peak that it fell a fifth from. Each step's start is shaken by 0.02 Å, and relaxed without symmetry, by an optimiser of ours, to 0.008 eV/Å, or until its stress is 30% under the highest. So a stress that is marked as not fully relaxed shows only where we stopped, and might have fallen to nothing. No test for saddles follows, and the highest point usually lies slightly past an instability. The datasets are Cu and Zn, the cutoff is 450 eV, and the Gaussian smearing is 0.15 eV. The bicrystal's mesh is 9×7×1. Stresses are corrected for the basis's own (Pulay) stress, which was found from the bulk's energies, and is +0.9 GPa in r²SCAN. The k-points that are listed for the lattice's runs are counted before the crystal's symmetry reduced them. The paths have no spin.", "known_errors": "In our tests, other shaking and a finer k-mesh changed 15 strengths of six boundaries by a median 2%, but one by over 10% (Cu with Bi), and moved Cu's stresses before the peak by up to 9% of its strength, and Al's by about 5%. Merely rerunning an Ir boundary that rearranges changed its strength by up to 12%. Doubling the cell's narrow side lowered the strength of Mo's Σ5 (310) by 11%, and made the Σ3 (111) of Mo and W give way sooner too, but didn't change that of NiAl's Σ5 (310). A second code, our DFT code, with the unstretched cell's height and shear relaxed, gave seven r²SCAN strengths from 5% lower to 0.5% higher. ", "lab_check": "This sort passed its lab check, of the sign of a guest's effect in metals, but with no margin. By the median of two or three boundaries, r²SCAN had the right sign for 36 of 37 pairs of guest and metal that mechanical tests find embrittled, and for 4 of 6 that they find strengthened. Three of those six changes are within 2% of zero, and it wrongly has Th weaken Ir by about 30%. Two more pairs had too few values. Most of the measurements are loose, and the strengths' sizes are unchecked.", "the_clean_boundary": {"strain_percent_and_stress_GPa": {"r²SCAN": [[0.0, 0.1], [3.0, 5.1], [6.0, 9.4], [9.0, 12.8], [12.0, 15.6], [15.0, 17.8], [16.5, 18.8], [17.25, 19.2], [18.0, 10.7, "not fully relaxed"]], "PBEsol": [[0.0, 0.2], [3.0, 5.4], [6.0, 9.8], [9.0, 13.3], [12.0, 16.2], [15.0, 18.5], [18.0, 20.2], [21.0, 21.4], [21.75, 14.6, "not fully relaxed"], [22.5, 15.1, "not fully relaxed"], [24.0, 14.5, "not fully relaxed"]], "RPBE": [[0.0, -0.2], [3.0, 3.8], [6.0, 7.1], [9.0, 9.7], [12.0, 11.7], [15.0, 13.4], [18.0, 14.8], [18.75, 9.6, "not fully relaxed"], [19.5, 9.9, "not fully relaxed"], [21.0, 9.8, "not fully relaxed"]]}, "strength_GPa": {"r²SCAN": 19.2, "PBEsol": 21.4, "RPBE": 14.8}, "r²SCAN_at_the_highest_stress": {"mean_sideways_stress_GPa": 13.2, "shear_stress_on_the_plane_GPa": 0.0}, "r²SCAN_structures": {"most_stretched_bond": {"atoms": "Cu–Cu", "length_A": {"at_0_percent": 2.66, "at_the_highest_stress": 3.28}, "its_nearer_atom_from_a_boundary_A": 0.0}, "roomiest_hole": {"at_0_percent": {"radius_to_the_nearest_nucleus_A": 2.0, "that_atom's_first_distance_from_a_boundary_A": 2}, "at_the_highest_stress": {"radius_to_the_nearest_nucleus_A": 2.3, "that_atom's_first_distance_from_a_boundary_A": 0}, "at_18_percent_not_fully_relaxed": {"radius_to_the_nearest_nucleus_A": 2.9, "that_atom's_first_distance_from_a_boundary_A": 2}}, "largest_sideways_slip_between_neighbours_A": {"at_the_highest_stress": 0.1, "at_18_percent_not_fully_relaxed": 0.7}}}, "the_boundary_with_Zn": {"strain_percent_and_stress_GPa": {"r²SCAN": [[0.0, -1.9], [3.0, 3.4], [6.0, 7.7], [9.0, 11.6], [12.0, 14.7], [15.0, 16.9], [18.0, 18.2], [19.5, 18.4], [20.25, 12.5, "not fully relaxed"], [21.0, 11.2, "not fully relaxed"]], "PBEsol": [[0.0, -1.9], [3.0, 3.5], [6.0, 8.0], [9.0, 12.0], [12.0, 15.2], [15.0, 17.4], [18.0, 18.7], [19.5, 19.0], [20.25, 18.9], [21.0, 13.2, "not fully relaxed"]], "RPBE": [[0.0, -1.7], [3.0, 2.3], [6.0, 5.7], [9.0, 8.6], [12.0, 11.0], [15.0, 12.6], [18.0, 13.4], [18.75, 13.5], [19.5, 9.6, "not fully relaxed"], [21.0, 9.2, "not fully relaxed"]]}, "strength_GPa": {"r²SCAN": 18.4, "PBEsol": 19.0, "RPBE": 13.5}, "r²SCAN_at_the_highest_stress": {"mean_sideways_stress_GPa": 12.1, "shear_stress_on_the_plane_GPa": 0.0}, "r²SCAN_structures": {"most_stretched_bond": {"atoms": "Cu–Zn", "length_A": {"at_0_percent": 2.7, "at_the_highest_stress": 3.43}, "its_nearer_atom_from_a_boundary_A": 0.0}, "roomiest_hole": {"at_0_percent": {"radius_to_the_nearest_nucleus_A": 2.0, "that_atom's_first_distance_from_a_boundary_A": 2}, "at_the_highest_stress": {"radius_to_the_nearest_nucleus_A": 2.3, "that_atom's_first_distance_from_a_boundary_A": 0}, "at_21_percent_not_fully_relaxed": {"radius_to_the_nearest_nucleus_A": 2.5, "that_atom's_first_distance_from_a_boundary_A": 2}}, "largest_sideways_slip_between_neighbours_A": {"at_the_highest_stress": 0.1, "at_21_percent_not_fully_relaxed": 0.8}}}, "result": {"strength_GPa": {"r²SCAN": 18.4, "PBEsol": 19.0, "RPBE": 13.5}, "change_from_the_clean_boundary_percent": {"r²SCAN": -4.0, "PBEsol": -11.1, "RPBE": -8.7}, "agreement": "The methods span 29% of the highest strength. In PBEsol it's weaker than the clean boundary. In r²SCAN and RPBE it's within 10% of the clean boundary, which is too close to tell."}, "structure": {"about": "The bicrystal at its highest stress, relaxed in r²SCAN, in Cartesian Å. Its boundaries began near 0.5 and 0.0 of its height.", "cell": [[3.583, 0.0, 0.0], [-1.791, 4.006, 0.0], [0.0, 0.0, 29.558]], "atoms": ["Cu 0.89 2.34 1.41", "Cu 2.69 0.70 2.45", "Cu -0.89 3.11 3.31", "Cu 0.90 1.54 4.19", "Cu 0.90 3.96 5.13", "Cu -0.90 2.37 6.03", "Cu 0.90 0.79 6.93", "Cu 0.90 3.21 7.85", "Cu 2.69 1.62 8.74", "Cu 0.90 0.04 9.64", "Cu 0.90 2.45 10.58", "Cu 2.69 0.88 11.46", "Cu -0.89 3.29 12.32", "Cu 0.90 1.66 13.36", "Cu 0.90 1.66 16.19", "Cu -0.89 3.30 17.24", "Cu 2.69 0.88 18.10", "Cu 0.90 2.46 18.97", "Cu 0.90 0.04 19.91", "Cu 2.69 1.63 20.81", "Cu 0.90 3.21 21.71", "Cu 0.90 0.79 22.63", "Cu -0.89 2.38 23.52", "Cu 0.90 3.96 24.42", "Cu 0.90 1.55 25.36", "Cu -0.89 3.12 26.24", "Cu 2.69 0.70 27.09", "Cu 0.89 2.34 28.13", "Zn 2.69 0.04 14.78", "Zn -0.90 3.96 0.00"]}, "run_times": ["r²SCAN stresses of the perfect crystal, for its lattice, in VASP (1 atoms): 138 s on 16 vCPUs (AMD EPYC).", "PBEsol stresses of the perfect crystal, for its lattice, in VASP (1 atoms): 50 s on 16 vCPUs (AMD EPYC).", "RPBE stresses of the perfect crystal, for its lattice, in VASP (1 atoms): 86 s on 16 vCPUs (AMD EPYC).", "r²SCAN relaxation in VASP, 19 runs (30 atoms): 1,042 to 6,098 s each on 32 vCPUs (AMD EPYC, Intel Xeon).", "PBEsol relaxation in VASP, 21 runs (30 atoms): 331 to 2,139 s each on 32 vCPUs (AMD EPYC, Intel Xeon).", "RPBE relaxation in VASP, 20 runs (30 atoms): 433 to 2,838 s each on 32 vCPUs (AMD EPYC, Intel Xeon)."]}